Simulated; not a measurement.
{"series": "Adsorption of compounds of C on a free monolayer of MoS₂", "what_changes": "the ligands", "about": "These values are gathered from the members' own records, and the series may have further members that aren't given here. A pair of members is compared in the methods that have both. The methods disagree on it if two put it in opposite orders, each by more than any stated margin, and it's otherwise too close to tell if one is within that margin. Signs are counted likewise. A percentage is null where the mean size is within the margin. Agreement between methods doesn't show that they're right.", "quantities": [{"quantity": "adsorption energy, in eV", "methods_and_checks": ["Plane-wave PAW DFT, with one adsorbate in a periodic slab's cell. A learned potential proposed the poses, r²SCAN+rVV10 relaxed the best, and the other functionals took its lowest structure, which they relaxed again on metals and left as it was elsewhere, so another form may be lower in them. Each value is for the lowest structure found in which the adsorbate stays whole, counted from the clean slab and the free adsorbate, and is negative for binding. A member that reacted in every start, or in effect in its lowest structure, is missing. Reactions weren't searched for and no barrier was calculated, so a member with no remark on a lower product may be only metastable too. Members can also differ in their cell, as each one's coverage shows, and unlike surfaces in their slab's thickness and in how fully they're ended."], "members": [{"member": "CH4", "note": "0.7 per nm²; no bond to the surface; its class is unchecked against measurements", "r²SCAN+rVV10": -0.12, "rev-vdW-DF2": -0.12, "RPBE-D3": -0.15, "HSE06-D3": -0.17, "ωB97M-V": -0.14}, {"member": "CH3F", "note": "0.7 per nm²; no bond to the surface; its class is unchecked against measurements", "r²SCAN+rVV10": -0.19, "rev-vdW-DF2": -0.17, "RPBE-D3": -0.17, "HSE06-D3": -0.21, "ωB97M-V": -0.21}, {"member": "CHF3", "note": "0.7 per nm²; no bond to the surface; its class is unchecked against measurements", "r²SCAN+rVV10": -0.19, "rev-vdW-DF2": -0.16, "RPBE-D3": -0.16, "HSE06-D3": -0.19, "ωB97M-V": -0.2}], "agreement": {"margin": 0.05, "all methods": {"on_each_member's_sign": {"agree": 3, "disagree": 0}, "on_each_pair's_order": {"agree": 0, "disagree": 0, "too_close_to_tell": 3}}, "rev-vdW-DF2 against r²SCAN+rVV10": {"on_each_member's_sign": {"agree": 3, "disagree": 0}, "on_each_pair's_order": {"agree": 0, "disagree": 0, "too_close_to_tell": 3}, "mean_difference": 0.0167, "mean_absolute_difference_as_percent_of_the_mean_size": 10.0, "mean_absolute_difference_in_changes_between_members_as_percent_of_their_mean_size": null}, "RPBE-D3 against r²SCAN+rVV10": {"on_each_member's_sign": {"agree": 3, "disagree": 0}, "on_each_pair's_order": {"agree": 0, "disagree": 0, "too_close_to_tell": 3}, "mean_difference": 0.00667, "mean_absolute_difference_as_percent_of_the_mean_size": 16.0, "mean_absolute_difference_in_changes_between_members_as_percent_of_their_mean_size": null}, "HSE06-D3 against r²SCAN+rVV10": {"on_each_member's_sign": {"agree": 3, "disagree": 0}, "on_each_pair's_order": {"agree": 0, "disagree": 0, "too_close_to_tell": 3}, "mean_difference": -0.0233, "mean_absolute_difference_as_percent_of_the_mean_size": 14.0, "mean_absolute_difference_in_changes_between_members_as_percent_of_their_mean_size": null}, "ωB97M-V against r²SCAN+rVV10": {"on_each_member's_sign": {"agree": 3, "disagree": 0}, "on_each_pair's_order": {"agree": 2, "disagree": 0, "too_close_to_tell": 1}, "mean_difference": -0.0167, "mean_absolute_difference_as_percent_of_the_mean_size": 10.0, "mean_absolute_difference_in_changes_between_members_as_percent_of_their_mean_size": null}}}]}